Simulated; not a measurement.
{"series": "Local modes of B_Mg–F_O in rock-salt MgO, by charge", "what_changes": "the charge", "about": "These values are gathered from the members' own records, and the series may have further members that aren't given here. A pair of members is compared in the methods that have both. The methods disagree on it if two put it in opposite orders, each by more than any stated margin, and it's otherwise too close to tell if one is within that margin. Signs are counted likewise. A percentage is null where the mean size is within the margin. Agreement between methods doesn't show that they're right.", "quantities": [{"quantity": "the harmonic wavenumber of the highest local vibrational mode of the defect's light atoms and their neighbours, in cm⁻¹", "methods_and_checks": ["Plane-wave PAW DFT in VASP, by finite displacements, in cells of 64 to 224 sites. Each method relaxes the defect itself, on one fixed lattice. A mode counts as local only outside the host's phonon bands, so a defect with none may still vibrate faster than one whose mode lies in a gap between them. Another method's value is for the mode that is highest in r²SCAN, though it may not be that method's own highest. It's r²SCAN's value times their ratio, which may be from a smaller cell or fewer k-points. A small v is a vacancy. For modes of heavier atoms, r²SCAN passed a check against 45 measured lines in semiconductors, with none in an oxide. It found no mode for one. Its harmonic values of the rest were 2.0% off on average and 9% at worst, and its changes between defects in one host were 8% off, with the right sign in 269 of the 270 that were over 3%. HSE06 was about 2% off, and PBEsol and RPBE 3 to 4% too low."], "members": [{"member": "-1", "note": "In r²SCAN it lies 46% above the host's phonon bands. The light atom with the largest share is B (50%), which is nearest to O at 1.42 Å and Mg at 2.24 Å.", "r²SCAN": 1022.0, "HSE06": 1074.0, "PBEsol": 988.0, "RPBE": 967.0}, {"member": "0", "note": "In r²SCAN it lies 38% above the host's phonon bands. The light atom with the largest share is B (69%), which is nearest to O at 1.47 Å and O at 1.47 Å.", "r²SCAN": 968.0, "HSE06": 999.0, "PBEsol": 929.0, "RPBE": 922.0}, {"member": "+1", "note": "In r²SCAN it lies 15% above the host's phonon bands. The light atom with the largest share is B (67%), which is nearest to O at 1.53 Å and O at 1.55 Å.", "r²SCAN": 805.0, "HSE06": 831.0, "PBEsol": 816.0, "RPBE": 797.0}, {"member": "+2", "note": "In r²SCAN it lies 66% above the host's phonon bands. The light atom with the largest share is B (74%), which is nearest to O at 1.40 Å and O at 1.41 Å.", "r²SCAN": 1167.0, "HSE06": 1198.0, "PBEsol": 1156.0, "RPBE": 1145.0}], "agreement": {"margin": 10.0, "all methods": {"on_each_member's_sign": {"agree": 4, "disagree": 0}, "on_each_pair's_order": {"agree": 6, "disagree": 0}}, "HSE06 against r²SCAN": {"on_each_member's_sign": {"agree": 4, "disagree": 0}, "on_each_pair's_order": {"agree": 6, "disagree": 0}, "mean_difference": 35.0, "mean_absolute_difference_as_percent_of_the_mean_size": 3.5, "mean_absolute_difference_in_changes_between_members_as_percent_of_their_mean_size": 6.8}, "PBEsol against r²SCAN": {"on_each_member's_sign": {"agree": 4, "disagree": 0}, "on_each_pair's_order": {"agree": 6, "disagree": 0}, "mean_difference": -18.2, "mean_absolute_difference_as_percent_of_the_mean_size": 2.4, "mean_absolute_difference_in_changes_between_members_as_percent_of_their_mean_size": 15.2}, "RPBE against r²SCAN": {"on_each_member's_sign": {"agree": 4, "disagree": 0}, "on_each_pair's_order": {"agree": 6, "disagree": 0}, "mean_difference": -32.8, "mean_absolute_difference_as_percent_of_the_mean_size": 3.3, "mean_absolute_difference_in_changes_between_members_as_percent_of_their_mean_size": 14.5}}}]}